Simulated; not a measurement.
{"material": "P-4m2 InGaP₂(100) [zincblende (110)] on F-43m CdS(110)", "family": "junctions of semiconductors and insulators", "design": {"substrate": "CdS F-43m", "film": "InGaP2", "fit": 1}, "method": "One abrupt interface between two stoichiometric slabs in vacuum, at 0 K, with the film strained to the substrate. Indices are on the axes of each space group's standard setting. Each crystal was relaxed beforehand in r²SCAN+rVV10 in VASP. The learned potential PET-MAD ranked its faces and endings, and with D3 chose the arrangement, and but for magnetic metals and some other magnets set the film's thinning and inner displacements and each slab's far face, which DFT holds as they are. r²SCAN+rVV10 in our DFT code (PAW, 480 eV, dipole correction) relaxed up to 6 Å on each side of the interface, and the same atoms of each slab alone, for up to three pairs of endings. The values are those of the pair with the highest work of separation less the cost of its two cuts, which is the potential's less what the bare slabs gain in DFT. Band edges are those of the unstrained bulk crystals in HSE06, plus any spin–orbit shift from r²SCAN in VASP, lined up by the atoms' potentials in each slab's middle, and followed to the interface along any field there.", "check_against_measurements": {"summary": "The valence offsets were compared with published measurements on 103 pairs, whatever face was measured, and the conduction offsets on 40, many of them derived from measured gaps. They were 0.91 and 0.93 eV off (root mean square). Half of the valence offsets were within 0.38 eV, but 19 missed by over 1 eV, and the worst by 3.9 eV. Sorted afterwards, those with a face that is said to be made neutral by a partly filled plane, or with a warning of a field, did no better than predicting no change, and those with a gap of over 6 eV were about 1.2 eV off. The work and the dipole are unchecked. About a fifth of the library was added after this comparison: most of its magnets, ordered alloys and semimetals, every crystal of over 24 atoms, and those with Pr, Nd or a noble gas.", "properties": {"valence offset": {"bar": "missed, with a mean error in a change of 0.92 eV, against a bar of 0.35 and 1.76 for predicting no change", "least_change_taken_as_resolved": "0.95 eV"}, "conduction offset": {"bar": "missed, with a mean error in a change of 0.70 eV, against a bar of 0.35 and 1.42 for predicting no change", "least_change_taken_as_resolved": "0.95 eV"}}}, "known_limit": "Our DFT code often warns that a k-mesh, which is shifted off Γ, lacks the crystal's symmetry. For 107 bulk crystals with that warning, the HSE06 gaps were within 0.1 eV of VASP's. Its effect on the slabs is untested.", "warnings": ["Under this face, InGaP₂'s ordered cell has planes with unlike shares of In and Ga, where a random alloy's are alike. So its bare levels and the values belong to this ordering and ending, and needn't be the alloy's.", "InGaP₂ is a small ordered cell, which stands for a crystal whose mixed atoms are usually disordered. Its gap and band edges may differ from a random one's by a few tenths of an eV.", "Nothing tests how far the two crystals would react in time, or whether this interface could be grown. Other faces, endings or oxygen contents can give very different values."], "substrate": {"formula": "CdS", "space_group": "F-43m", "lattice_lengths_A": [5.862, 5.862, 5.862], "face": "(110)", "cells_in_the_ending": 1, "outer_planes_before_relaxing": "CdS, CdS at 2.1 Å", "on_the_relaxed_bare_face": "each element's outermost atom lies at a depth of 0.0 Å for S and 0.7 Å for Cd", "hse06_gap_eV": 2.11, "r2scan_rvv10_gap_without_spin_orbit_coupling_eV": 1.5, "spin_orbit_coupling_included": true, "bare_ionisation_energy_eV": 6.7, "bare_electron_affinity_eV": 4.59}, "film": {"formula": "InGaP2", "space_group": "P-4m2", "lattice_lengths_A": [3.985, 3.985, 5.709], "face": "(100)", "cells_in_the_ending": 1, "outer_planes_before_relaxing": "GaP, InP at 2.0 Å", "on_the_relaxed_bare_face": "each element's outermost atom lies at a depth of 0.0 Å for P, 0.7 Å for Ga and 2.1 Å for In", "note": "The lattice lengths are the unstrained crystal's, and the bare levels the strained film's.", "hse06_gap_eV": 1.78, "r2scan_rvv10_gap_without_spin_orbit_coupling_eV": 1.39, "spin_orbit_coupling_included": true, "bare_ionisation_energy_eV": 5.83, "bare_electron_affinity_eV": 4.05}, "fit": "1 cell of InGaP₂(100) on 1 of CdS(110), with [010] along [1-10], in 24.3 Å² and 46 atoms; the film is strained by +4.0% and +2.7% in the plane and −1.6% along its normal", "values": {"valence_offset_eV": 0.97, "conduction_offset_eV": 0.65, "work_of_separation_J_per_m2": 1.45, "shortest_distance_across_A": 2.36, "interface_dipole_eV": 0.11, "alignment": "staggered (type II), with the lower conduction edge in CdS and the higher valence edge in InGaP₂"}, "standard_errors": {"work_of_separation_J_per_m2": 0.01, "valence_offset_eV": 0.03, "conduction_offset_eV": 0.03, "interface_dipole_eV": 0.19, "shortest_distance_across_A": 0.08}, "definitions": {"valence_offset_eV": "The film's valence edge less the substrate's.", "conduction_offset_eV": "The film's conduction edge less the substrate's.", "work_of_separation_J_per_m2": "The energy to part the interface into two relaxed slabs, with the film still strained.", "shortest_distance_across_A": "The shortest distance between an atom of the substrate and one of the film.", "interface_dipole_eV": "How far joining raises the film's levels against the substrate's, from where a common vacuum level puts them.", "standard_errors": "Rough allowances for tied endings, a field in a slab, charge in r²SCAN's bands or a semimetal's gap on the k-mesh. They aren't statistical, and leave out the method's own error."}, "search": ["the learned potential PET-MAD, with D3's dispersion, relaxed 32 placings of 2 pairs of endings, and has a work of separation of 1.45 J/m² for this one", "CdS ends, before relaxing and in one cell of its face, in CdS, CdS at 2.1 Å", "InGaP₂ ends, before relaxing and in one cell of its face, in GaP, InP at 2.0 Å", "InGaP₂'s indices are on its ordered cell's axes, and its (100) is the (110) face of its parent zincblende"], "other_endings": ["in the same DFT with InGaP₂ ending in InP, GaP at 2.0 Å, which ranks 0.02 J/m² behind: valence offset +0.91 eV, conduction offset +0.58 eV, dipole −0.27 eV and work of separation 1.43 J/m², with a bare ionisation energy of 5.52 eV for InGaP₂ and P–Cd nearest across (its joined cell's furthest atom, of Cd, moved 0.14 Å)", "another pair of endings ties with the first, in this ranking or in the potential's alone, so its values could have come first"], "bonding": "shortest distance across 2.36 Å (Ga–S, the film's atom first); contacts within 1.17 times their covalent radii and 0.7 Å of both atoms' shortest: Ga–S 4.1 per nm² at 2.36 Å, P–Cd 4.1 per nm² at 2.52 Å", "structure": {"cell_A": [[4.145, 0.0, 0.0], [0.0, 5.862, 0.0], [0.0, 0.0, 57.6]], "symbols": "Cd S Cd S Cd S Cd S Cd S Cd S Cd S Cd S Cd S Cd S Cd S In P Ga P In P Ga P In P Ga P In P Ga P In P Ga P In P Ga P", "substrate_atoms": 22, "positions_from_the_learned_potential_A": [[0.01, 0.44, 7.24], [2.08, 1.59, 6.59], [2.08, 2.96, 8.69], [0.01, 4.42, 8.86], [0.0, 0.05, 10.92], [2.08, 1.51, 10.83], [2.07, 2.93, 12.93], [0.0, 4.4, 12.93], [0.0, 0.0, 15.0], [2.07, 1.47, 15.0], [2.07, 2.93, 17.08], [0.0, 4.4, 17.08], [0.0, 0.0, 19.15], [2.07, 1.47, 19.15], [2.07, 2.93, 21.22], [0.0, 4.4, 21.22], [4.13, 0.02, 23.25], [2.06, 1.48, 23.31], [2.05, 2.95, 25.38], [4.12, 4.41, 25.31], [4.11, 5.75, 27.47], [2.04, 1.45, 27.47], [4.09, 0.2, 50.46], [2.02, 1.51, 51.01], [2.02, 2.74, 48.97], [4.1, 4.04, 48.96], [4.09, 5.67, 46.94], [2.02, 1.37, 46.97], [2.01, 2.72, 45.01], [4.09, 4.03, 45.01], [4.09, 5.66, 43.05], [2.02, 1.34, 43.05], [2.01, 2.72, 41.09], [4.09, 4.03, 41.09], [4.09, 5.66, 39.13], [2.02, 1.34, 39.13], [2.01, 2.72, 37.17], [4.09, 4.03, 37.17], [4.09, 5.66, 35.21], [2.02, 1.34, 35.21], [2.02, 2.72, 33.25], [4.1, 4.03, 33.25], [4.1, 5.65, 31.28], [2.03, 1.33, 31.31], [2.03, 2.78, 29.42], [4.11, 4.04, 29.31]], "relaxed_positions_A": [[0.01, 0.44, 7.24], [2.08, 1.59, 6.59], [2.08, 2.96, 8.69], [0.01, 4.42, 8.86], [0.0, 0.05, 10.92], [2.08, 1.51, 10.83], [2.07, 2.93, 12.93], [0.0, 4.4, 12.93], [0.0, 0.0, 15.0], [2.07, 1.47, 15.0], [2.07, 2.93, 17.08], [0.0, 4.4, 17.08], [0.0, 0.0, 19.15], [2.07, 1.47, 19.15], [2.07, 2.93, 21.22], [0.0, 4.4, 21.22], [4.13, 0.03, 23.26], [2.06, 1.48, 23.31], [2.05, 2.95, 25.39], [4.12, 4.41, 25.3], [4.11, 5.76, 27.46], [2.04, 1.45, 27.47], [4.1, 0.2, 50.48], [2.03, 1.5, 51.02], [2.03, 2.73, 48.98], [4.11, 4.03, 48.98], [4.1, 5.66, 46.96], [2.03, 1.36, 46.98], [2.02, 2.71, 45.02], [4.1, 4.02, 45.02], [4.1, 5.65, 43.06], [2.03, 1.34, 43.06], [2.02, 2.71, 41.1], [4.1, 4.02, 41.1], [4.1, 5.65, 39.14], [2.03, 1.34, 39.14], [2.02, 2.71, 37.18], [4.1, 4.02, 37.18], [4.1, 5.65, 35.22], [2.03, 1.34, 35.22], [2.03, 2.71, 33.27], [4.1, 4.02, 33.26], [4.1, 5.64, 31.29], [2.03, 1.32, 31.31], [2.03, 2.78, 29.42], [4.11, 4.04, 29.31]], "largest_force_eV_per_A": 0.016}, "run_times": ["structure search with the learned potential PET-MAD and D3 (46 atoms): 98 s on 16 vCPUs (AMD EPYC).", "r²SCAN+rVV10 potentials and edges of a bulk crystal in our DFT code, 2 runs (2 to 4 atoms): 5 to 13 s each on 16 vCPUs (AMD EPYC, Intel Xeon).", "HSE06 band edges of a bulk crystal in our DFT code, 2 runs (2 to 4 atoms): 7 to 8 s each on 16 vCPUs (AMD EPYC, Intel Xeon).", "r²SCAN+rVV10 relaxation of a slab in our DFT code, 5 runs (22 to 46 atoms): 25 to 68 s each on 16 vCPUs (AMD EPYC, Intel Xeon).", "r²SCAN+rVV10 single point of a slab in our DFT code, 5 runs (22 to 46 atoms): 13 to 46 s each on 16 vCPUs (AMD EPYC)."]}